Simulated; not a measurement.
{"formula": "KLi6RhO6", "space_group": "R-3m", "property": "Bader charges", "method": {"name": "r²SCAN, with Bader's analysis of the density", "program": "our DFT code", "known_error": "In our tests on over 100 crystals, our DFT code's and VASP's mean charges of an element differed by 0.01 e in the median, and by about 0.3 e at most, in perchlorates, where our DFT code's match a calculation with all the electrons."}, "notes": ["A Bader charge is not an oxidation state: in a salt it's usually smaller, and in an alloy it also counts how the atoms share the space.", "Our own script averages the atoms' charges, and gives any maximum of the density on a bond between two like atoms of a non-metal or metalloid to those atoms.", "Electrons between the atoms, as in an electride, count as an atom's unless the density has a maximum there.", "The remaining notes are on the crystal's structure and ground state.", "Without a U, r²SCAN can turn an insulating oxide or halide with moments into a metal.", "r²SCAN can give a metal moments that are too large, or that the real one lacks, and can choose the wrong order."], "caution": "The crystal's structure or ground state is in some doubt; see the notes after the results.", "values": {"mean_charges_e": {"K": 0.81, "Li": 0.88, "Rh": 1.79, "O": -1.31}, "mean_basin_volumes_Å3": {"K": 17.3, "Li": 2.8, "Rh": 10.4, "O": 15.1}}, "structure": {"cell": {"a": 8.127, "c": 7.09}, "sites": [["K", "3a", 0, 0, 0], ["Li", "18g", 0.3376, 0, 0.5], ["Rh", "3b", 0, 0, 0.5], ["O", "18h", 0.1173, 0.8827, 0.657]], "relaxed_in": "r²SCAN", "starting_structure": "a guess, made by putting other elements into another crystal's structure, and relaxing or resizing it with learned potentials"}, "ground_state": {"method": "r²SCAN", "program": "our DFT code", "energy_above_hull_meV_per_atom": 0, "magnetic_order": "ferromagnetic"}, "notes_on_the_results": {"notes": ["The remaining notes are on the crystal's structure and ground state.", "The Rh ions lie on a symmetry axis and, by a rough count from the net moment, may have their d level partly filled. Uniform strains that split it led to no clearly lower state, but no run started from a Jahn–Teller distortion that alternates from ion to ion. So r²SCAN could have missed a gap that needs such a distortion, or an order of the orbitals or charges.", "The ground state's Fermi level lies about 0.3 eV above a gap of about 0.3 eV, with 1 electron between them for every 14 atoms, and about 0.4 eV below a gap of about 1.9 eV, with 2 holes between them for every 14 atoms.", "The ground state leaves out spin–orbit coupling, which is strong on Rh, and can change or remove the moments, and with them the order and any gap."]}, "run_times": {"this_property": ["Our DFT code, r²SCAN single point with Bader charges (14 atoms, 1,024 k-points, spin-polarised): 49 s on 16 vCPUs (Intel Xeon)."]}}